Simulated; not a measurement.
{"formula": "Na5GaSn2", "space_group": "P2_1/m", "property": "Bader charges", "method": {"name": "r²SCAN, with Bader's analysis of the density", "program": "our DFT code", "known_error": "In our tests on over 100 crystals, our DFT code's and VASP's mean charges of an element differed by 0.01 e in the median, and by about 0.3 e at most, in perchlorates, where our DFT code's match a calculation with all the electrons."}, "notes": ["A Bader charge is not an oxidation state: in a salt it's usually smaller, and in an alloy it also counts how the atoms share the space.", "Our own script averages the atoms' charges, and gives any maximum of the density on a bond between two like atoms of a non-metal or metalloid to those atoms.", "The values leave out spin–orbit coupling."], "caution": "The crystal's structure or ground state is in some doubt; see the notes after the results.", "values": {"mean_charges_e": {"Na": 0.78, "Ga": -0.65, "Sn": -1.63}, "mean_basin_volumes_Å3": {"Na": 12.6, "Ga": 41.4, "Sn": 69.3}}, "structure": {"cell": {"a": 5.806, "b": 9.632, "c": 8.757, "beta": 97.34}, "sites": [["Na", "2e", 0.0716, 0.25, 0.4775], ["Na", "4f", 0.1801, 0.5765, 0.8912], ["Na", "4f", 0.4133, 0.5766, 0.3077], ["Ga", "2e", 0.3109, 0.25, 0.0955], ["Sn", "2e", 0.0752, 0.25, 0.8333], ["Sn", "2e", 0.549, 0.25, 0.3575]], "relaxed_in": "r²SCAN", "starting_structure": "a guess, made by putting other elements into another crystal's structure, and relaxing or resizing it with learned potentials"}, "ground_state": {"method": "r²SCAN", "program": "our DFT code", "energy_above_hull_meV_per_atom": 18, "magnetic_order": "none"}, "notes_on_the_results": {"notes": ["The remaining notes are on the crystal's structure and ground state.", "In r²SCAN, a gap as narrow as this crystal's is often half the real one, or less."]}, "run_times": {"this_property": ["Our DFT code, r²SCAN single point with Bader charges (16 atoms, 84 k-points): 14 s on 16 vCPUs (Intel Xeon)."]}}